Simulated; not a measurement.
{"reaction": "GaHF2 + BH3 → GaH2F + BH2F", "what": "Exchange of ligands in the gas: F on Ga changes places with H on the B of BH3.", "about": "One reaction of two uncharged molecules in the gas. The first is a precursor for atomic layer or chemical vapour deposition, a fragment of one or the product of its earlier exchanges, and the other a co-reactant, etchant, by-product or radical that it may meet. Such reactions run where doses overlap, and are only analogues of those on a surface. The reaction was listed by rule, so the same pair may react faster in another way, and its molecules may never have been made. Each is taken as a monomer, though some, such as BH3 and many of Al's, dimerise. Formulas show which atoms are joined, and no multiple bonds.", "method": {"program": "PySCF 2.15.1, in Gaussian basis sets with density fitting. Elements beyond Kr have scalar-relativistic core potentials, and lighter ones no relativity.", "search": "The learned potential OrbMol-v2 searched each molecule's shapes, conformers and spins. It sought the path from random guesses with the bonds half made, and by drawing the free molecules together, and followed each saddle down on both sides. Isomers of one complex are taken to interconvert freely.", "structures": "The lowest few forms of each molecule and the lowest path's saddles were relaxed in ωB97X-D3(BJ), in def2-TZVP with def2-SVP on C and H. So were that path's intermediates, and the reactants' complex and the deepest one where the potential binds them by over 34 kJ/mol, in one whole spin. That functional also gave the harmonic vibrations (by finite differences), the dipoles, the Mayer bond orders and the Hirshfeld charges, whose free atoms are spherical, spin-restricted Hartree–Fock ones.", "energies": "Single points on those structures in def2-TZVPD, with no counterpoise correction. ωB97M-V is the main method, and each molecule has the spin that is lowest in it. Open shells are unrestricted, and so is a singlet saddle, pair's complex or molecule with a partly filled d shell, where ωB97X-D3(BJ) finds that lower. Those states were tested for stability only in that functional, from which the others start. The d⁰ molecules of Cr, Ru and Os were tested too, unless a doubt says otherwise, but are taken as open shells only where all four functionals prefer that by 8 kJ/mol or more, since exact exchange favours it. Other singlet molecules are restricted and untested. r²SCAN has no exact exchange, and usually puts barriers too low. Spin–orbit coupling is left out, but for the levels of free O, OH and halogen atoms, which are from separate first-order PBE0 runs in our DFT code.", "CCSD(T)": "On restricted Hartree–Fock orbitals with a frozen core, in def2-TZVPP, plus MP2's change on going to def2-QZVPP. It isn't extrapolated to a complete basis. Transition metals' outer s and p shells, and the d shells of Ga to Br and In to I, are correlated in these valence bases with no counterpoise correction, which overbinds their saddles and complexes (by up to 26 kJ/mol, or 39%, in a few tests in MP2).", "thermal_terms": "Ideal gases at 1 bar, of rigid rotors with unscaled harmonic vibrations, each in one conformer. The entropy of modes under about 100 cm⁻¹ is damped by Grimme's formula. All the methods share these terms.", "rates": "Transition-state theory from the free reactants over each saddle, with Eckart's tunnelling. That is in series with their meeting, as hard spheres 5 Å across, and with the products' parting, by detailed balance with such a meeting (or for a single product, with its falling apart at kT/h). They're forward rates, in the limit of high pressure, with any complex in a steady state. An error of 10 kJ/mol changes one eightfold at 300 °C. The shared entropies' error can be tenfold too, and isn't in the spread."}, "known_errors": ["Against measurements on small molecules, ωB97M-V missed three of our five marks. Its reaction enthalpies are off by 7 kJ/mol on average (8%) in 27 cases with no transition metal, which passed, and by 20 (24%) in 14 with one, which missed. Its 16 rates of abstraction are off threefold on average, which passed. Its 12 other rates are off twentyfold, and their changes between like cases by 106%, which missed. The worst are its only two of transition metals: Ti(NMe2)4 with NH3 is ten million times too slow, for no known reason, and Fe(CO)4 with H2, which changes spin, 20,000 times too fast. Its 20 activation energies are off by 7 kJ/mol (42%), which missed. In that order CCSD(T), which lacks that Ti case, is off by 6%, 16%, elevenfold, eightfold and 21%. Four more cases have no calculated rate. Nearly all the rates are of silanes and germanes, and none is of Mo, W, Ru, Rh or Ir, nor of an exchange between centres, a silylation, an addition to an oxo or a transfer of O.", "In 47 random cases with a rate, most of them small, a separate search from other random starts gave one over ten times higher in 1 (2%), by 300,000 times, and over ten times lower in 2.", "DFT refines only the potential's lowest saddle for a stage, unless that fails. "], "molecules": {"GaHF2": {"spin": "singlet", "reacting_bonds": ["Ga–F 1.74 Å, order 1.01"], "charges_e": ["Ga +0.68"], "dipole_D": 2.55, "symmetry_number": 2}, "BH3": {"spin": "singlet", "reacting_bonds": ["B–H 1.20 Å, order 0.98"], "charges_e": ["B +0.18"], "dipole_D": 0.0, "symmetry_number": 6}, "GaH2F": {"spin": "singlet", "reacting_bonds": ["Ga–H 1.55 Å, order 0.96"], "charges_e": ["Ga +0.54"], "dipole_D": 2.26, "symmetry_number": 2}, "BH2F": {"spin": "singlet", "reacting_bonds": ["B–F 1.32 Å, order 1.21"], "charges_e": ["B +0.26"], "dipole_D": 0.79, "symmetry_number": 2}}, "reaction_enthalpy_at_298_K_kJ_mol": {"ωB97M-V": -63.1, "PW6B95-D3(BJ)": -65.3, "PBE0-D3(BJ)": -64.5, "r²SCAN-D4": -60.8, "CCSD(T)": -58.4, "range": "6.9 kJ/mol, 11% of their mean size", "signs": "agree"}, "of_which_zero_point_kJ_mol": 1.4, "reaction_entropy_at_298_K_J_mol_K": 9.8, "ωB97M-V_reaction_free_energy_at_1_bar_kJ_mol": {"100 °C": -66.7, "200 °C": -67.4, "300 °C": -68.2, "400 °C": -68.8}, "paths": [{"whole_spin": "singlet", "tries": 64, "path": "The lowest found. A lower one may exist.", "stages": [{"no_barrier": "On the potential the free reactants can fall together into an intermediate with both the old and the new bonds with no barrier. ωB97X-D3(BJ) single points at 19 places on that approach, from +0 to -113 kJ/mol over those molecules in their lowest spins, show none over 4 kJ/mol, though one between two of them wouldn't show, and that functional and basis tend to bind more than ωB97M-V does."}, {"no_barrier": "On the potential the free products can fall together into an intermediate with both the old and the new bonds with no barrier. ωB97X-D3(BJ) single points at 21 places on that approach, from +0 to -54 kJ/mol over those molecules in their lowest spins, show none over 4 kJ/mol, though one between two of them wouldn't show, and that functional and basis tend to bind more than ωB97M-V does."}], "lowest_complexes_found": [{"what": "the products' complex", "enthalpy_over_the_free_reactants_at_298_K_kJ_mol": {"ωB97M-V": -150.0, "PW6B95-D3(BJ)": -153.2, "PBE0-D3(BJ)": -149.6, "r²SCAN-D4": -153.0, "range": "3.6 kJ/mol, 2% of their mean size", "signs": "agree"}, "entropy_at_298_K_J_mol_K": -155.5, "parting": ["Ga–F 1.97 Å, order 0.45", "B–H 3.51 Å, order 0.00"], "forming": ["Ga–H 1.55 Å, order 0.97", "B–F 1.53 Å, order 0.65"], "other_bonds_between_the_two": ["F–B 1.53 Å, order 0.65"], "charge_on_the_first_reactants_atoms_e": 0.15}, {"what": "the reactants' complex", "enthalpy_over_the_free_reactants_at_298_K_kJ_mol": {"ωB97M-V": -96.3, "PW6B95-D3(BJ)": -108.2, "PBE0-D3(BJ)": -117.4, "r²SCAN-D4": -118.9, "range": "22.6 kJ/mol, 21% of their mean size", "signs": "agree"}, "entropy_at_298_K_J_mol_K": -143.3, "parting": ["Ga–F 1.74 Å, order 1.04", "B–H 1.30 Å, order 0.50"], "forming": ["Ga–H 1.76 Å, order 0.45", "B–F 3.37 Å, order 0.00"], "other_bonds_between_the_two": ["Ga–B 2.13 Å, order 0.38", "H–B 1.30 Å, order 0.50"], "charge_on_the_first_reactants_atoms_e": 0.12}, {"what": "an intermediate with both the old and the new bonds", "enthalpy_over_the_free_reactants_at_298_K_kJ_mol": {"ωB97M-V": -98.6, "PW6B95-D3(BJ)": -107.0, "PBE0-D3(BJ)": -109.0, "r²SCAN-D4": -112.1, "range": "13.5 kJ/mol, 13% of their mean size", "signs": "agree"}, "entropy_at_298_K_J_mol_K": -137.9, "parting": ["Ga–F 1.95 Å, order 0.48", "B–H 1.35 Å, order 0.51"], "forming": ["Ga–H 1.73 Å, order 0.45", "B–F 1.53 Å, order 0.63"], "other_bonds_between_the_two": ["Ga–B 2.35 Å, order 0.20"], "charge_on_the_first_reactants_atoms_e": 0.11}]}], "rates": {"no_saddle": "The methods enter only by the reaction's free energy, so their agreement says nothing of the rate's error.", "°C": [100, 200, 300, 400], "log10_rate_constant_cm3_per_molecule_and_s": {"hard spheres": [-9.2, -9.1, -9.1, -9.1]}, "ωB97M-V_log10_chance_per_collision": [0.0, 0.0, 0.0, 0.0], "ωB97M-V_limited_at_300_°C_by": "the reactants' meeting, so this is only a ceiling, and the need to line up can make the real rate far lower"}, "run_times": ["search over shapes, conformers and spins, with the learned potential OrbMol-v2, 4 runs (4 atoms): 12 to 16 s each on 4 vCPUs (AMD EPYC, Intel Xeon).", "ωB97X-D3(BJ) relaxations and vibrations, and single points in four functionals, in PySCF, 4 runs (4 atoms): 14 to 55 s each on 4 vCPUs (AMD EPYC, Intel Xeon).", "search for a reaction's path, with the learned potential OrbMol-v2 (8 atoms): 136 s on 16 vCPUs (AMD EPYC).", "ωB97X-D3(BJ) single points along a path, in PySCF, 2 runs (8 atoms): 82 to 90 s each on 8 vCPUs (AMD EPYC).", "ωB97X-D3(BJ) relaxation of a complex, its vibrations, and single points in four functionals, in PySCF, 3 runs (8 atoms): 161 to 191 s each on 8 vCPUs (AMD EPYC).", "CCSD(T) in a triple-zeta basis, and MP2 in that and a quadruple-zeta one, in PySCF, 4 runs (4 atoms): 5 to 51 s each on 4 vCPUs (AMD EPYC)."]}